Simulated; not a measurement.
{"formula": "AlPSe4", "space_group": "P-42c", "property": "Raman spectrum", "method": {"name": "harmonic modes at Γ, from force constants by displacements in r²SCAN+rVV10, and Born charges and Raman tensors by perturbation theory in r²SCAN, with Placzek's formula for a powder's areas at 532 nm and 300 K, off resonance", "program": "The DFT code, with our own scripts for the modes, their symmetries and their areas", "known_error": "In our tests on 40 insulators, half of 110 measured Raman lines were met within 1.4%, and nine in ten within 7%; the line of largest area was the one that is measured strongest in 8 of 10 crystals (whose spectra we took from memory), and no efficiency was set against a measured one."}, "notes": ["Strongest means of largest area. Widths aren't calculated, and a narrow line may stand taller.", "Only a few kinds of bond are examined in naming a mode's motion, so it may also stretch others.", "Polar modes are given at their transverse frequencies, with only the Raman area that is scattered within about 15 cm⁻¹ of those. Their longitudinal and oblique waves scatter at other frequencies, and are left out of the lines, the total and the shares.", "Stability away from Γ wasn't calculated.", "The remaining notes are on the crystal's structure and ground state.", "The gap in r²SCAN+rVV10 is typically 20 to 30% too narrow, by our tests."], "caution": "Some of these results are doubtful; see the notes after them.", "values": {"lines_allowed_by_symmetry": 19, "strongest_line_cm-1": 236, "strongest_line_percent_of_area": 31, "strongest_line_efficiency_1e-9_per_cm_per_sr": 3700, "total_efficiency_1e-9_per_cm_per_sr": 12000, "lines": [{"frequency_cm-1": 47, "symmetry": "E", "area_percent_of_strongest": null, "kinetic_energy_and_motion": "Se 99%"}, {"frequency_cm-1": 56, "symmetry": "E", "area_percent_of_strongest": "<1", "kinetic_energy_and_motion": "Se 84%"}, {"frequency_cm-1": 78, "symmetry": "A1", "area_percent_of_strongest": 64, "kinetic_energy_and_motion": "Se 100%"}, {"frequency_cm-1": 85, "symmetry": "E", "area_percent_of_strongest": "<1", "kinetic_energy_and_motion": "Se 86%"}, {"frequency_cm-1": 88, "symmetry": "B2", "area_percent_of_strongest": "<1", "kinetic_energy_and_motion": "Se 83%, Al 17%"}, {"frequency_cm-1": 94, "symmetry": "B1", "area_percent_of_strongest": 5, "kinetic_energy_and_motion": "Se 100%"}, {"frequency_cm-1": 117, "symmetry": "E", "area_percent_of_strongest": 88, "kinetic_energy_and_motion": "Se 88%"}, {"frequency_cm-1": 138, "symmetry": "B2", "area_percent_of_strongest": 10, "kinetic_energy_and_motion": "Se 89%"}, {"frequency_cm-1": 194, "symmetry": "B1", "area_percent_of_strongest": 1, "kinetic_energy_and_motion": "Se 100%"}, {"frequency_cm-1": 195, "symmetry": "A1", "area_percent_of_strongest": 24, "kinetic_energy_and_motion": "Se 100%"}, {"frequency_cm-1": 199, "symmetry": "E", "area_percent_of_strongest": 9, "kinetic_energy_and_motion": "Se 91%"}, {"frequency_cm-1": 236, "symmetry": "A1", "area_percent_of_strongest": 100, "kinetic_energy_and_motion": "Se 100%"}, {"frequency_cm-1": 238, "symmetry": "B1", "area_percent_of_strongest": "<1", "kinetic_energy_and_motion": "Se 100%"}, {"frequency_cm-1": 305, "symmetry": "B2", "area_percent_of_strongest": 3, "kinetic_energy_and_motion": "Al 64%, Se 24%"}, {"frequency_cm-1": 310, "symmetry": "E", "area_percent_of_strongest": 4, "kinetic_energy_and_motion": "Al 64%, Se 22%"}, {"frequency_cm-1": 364, "symmetry": "E", "area_percent_of_strongest": "<1", "kinetic_energy_and_motion": "Al 52%, P 33%, Se 16%"}, {"frequency_cm-1": 434, "symmetry": "B2", "area_percent_of_strongest": "<1", "kinetic_energy_and_motion": "P 69%, Se 20%; stretches P–Se"}, {"frequency_cm-1": 437, "symmetry": "E", "area_percent_of_strongest": 6, "kinetic_energy_and_motion": "P 65%, Se 21%; stretches P–Se"}, {"frequency_cm-1": 480, "symmetry": "E", "area_percent_of_strongest": "<1", "kinetic_energy_and_motion": "P 56%, Al 34%; stretches P–Se"}], "optical_modes_by_where_symmetry_allows_them": {"Raman": "3A1 + 3B1", "Raman and infrared": "4B2 + 9E", "neither Raman nor infrared": "5A2"}, "mean_electronic_permittivity": 5.41}, "structure": {"cell": {"a": 6.046, "c": 9.042}, "sites": [["Al", "2a", 0, 0, 0.25], ["P", "2b", 0.5, 0, 0.25], ["Se", "8n", 0.2048, 0.271, 0.6134]], "relaxed_in": "r²SCAN+rVV10", "starting_structure": "a guess, made by putting other elements into another crystal's structure, and relaxing or resizing it with learned potentials"}, "ground_state": {"method": "r²SCAN+rVV10", "program": "dft", "energy_above_hull_meV_per_atom": 0, "magnetic_order": "none"}, "notes_on_the_results": {"notes": ["Its lines under 50 cm⁻¹ aren't counted among the strongest, in the shares or in the efficiencies. They lie close to the laser's own line, and their areas go nearly as the inverse square of an unsure frequency. As calculated, and in percent of the strongest line above 50 cm⁻¹, the area is 32 at 47 cm⁻¹.", "The line at 117 cm⁻¹ is 88% as strong as the strongest, so a small error could make them change places.", "In the vibration at 236 cm⁻¹, with the largest move of an atom taken as 0.1 Å, the first-order changes of length include +0.08 Å for P–Se (2.23 Å long) and +0.07 Å for Al–Se (2.40 Å long).", "With a least direct gap of only 2.07 eV in r²SCAN+rVV10, the Raman strengths are rough, and in our test a gap of 1.2 eV gave ZnO the wrong strongest line. They grow fast as a gap narrows, so any error in the gap shows in them, and a laser of 2.33 eV that is near the real gap, or above it, gives other strengths, by resonance."]}, "run_times": {"this_property": ["r²SCAN+rVV10 finite-difference Γ-point phonons with their ground state (12 atoms, 75 k-points): 62 s on 16 vCPUs (AMD EPYC).", "r²SCAN DFPT permittivity and Born charges with their ground state (12 atoms, 75 k-points, further k-points of its own for the field's response): 15 s on 16 vCPUs (AMD EPYC).", "r²SCAN DFPT Raman tensors and χ⁽²⁾ with their ground state (12 atoms, 48 k-points, further k-points of its own for the field's response): 33 s on 16 vCPUs (AMD EPYC).", "Together these used 29 vCPU-minutes."]}}